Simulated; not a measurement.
{"what": "One Ar atom of 50 eV hits amorphous SiO₂ with 1.4 free OH per nm², along the normal, as an ion from a plasma would", "aimed_at": "a point 0.1 Å from the highest Si atom", "series": "Other records change one of the energy, the projectile, the angle, the aim and the surface.", "method": "Born–Oppenheimer dynamics on r²SCAN forces from plane-wave PAW DFT in VASP, at a cutoff of 400 eV, with the PAW files O_GW_new, Si_GW, H_GW and Ar_GW, the Γ point, Gaussian smearing of 0.08 eV and no dipole correction. Our script moved the atoms by velocity Verlet, with a varying time step. The slab was relaxed in r²SCAN, to forces of 0.12 eV/Å, and starts at rest, with no thermal or zero-point motion. The Ar arrives as a neutral atom with 50 eV far from the surface, and stands for an ion that has been neutralised on its way in. The atoms at the slab's back are on weak springs, with friction and a mass of at least 16 daltons, so that they take up the shock as a deep solid would. Atoms over 6.8 Å to the side of the first contact have a weaker friction, which takes up what would have spread sideways, unless the projectile has touched them or they're off their sites. Spin-polarised states are tried as atoms come loose. They're also tried every 70 steps while a bond is broken. If a trial's state is lower, and the atom or group that gains the moment is loose, that gets the difference back as motion, having been pulled back by too high a state. Otherwise the difference is lost. Whatever comes clear of the slab is taken out of the cell, and its energy is corrected for the rest of its way by calculating it and the slab apart. The run ends 60 fs after the last atom had 1 eV or was on its way out, or at a limit of time or steps. It goes on for up to 510 fs after the hardest collision while a halogen, or a projectile heavier than He, is driven in and most of the energy is potential, since it may then rebound. If a bond has changed, an atom other than H is over 2 Å from its place, or the slab has gained or lost an atom, it's then relaxed with its back held, which is a sudden quench.", "surface": "The slab was cut from a glass that the learned potential PET-MAD-S 1.6 quenched from the melt, and that r²SCAN+rVV10 relaxed to zero stress. Its lower part is held, and the cut bonds there are capped with H or OH. That potential chose which silanols to condense, and annealed the top, and r²SCAN+rVV10 then chose among several forms. This is one patch of 1.5 nm² of one glass, whose sites differ from each other and from other patches'. It has strained small rings, and hollows about 5 Å deep. Its two silanols are a vicinal pair, with no hydrogen bond. One top Si is strongly flattened, and may be unusually reactive. For this impact it was repeated sideways, to 2 times the area. The cell is Si₅₈O₁₁₆H₁₆, over 290 Å², and 10.0 Å thick. Here only 38 atoms count as its back, and the rest are free.", "known_errors": "This is one trajectory, and no yield or mean. The first collision changes smoothly with the aim and the energy, but what leaves and what damage stays can change wholly with a shift of a few tenths of an Å, as a real surface's vibrations would bring. The surface is undamaged, where one under a plasma is soon disordered. The electrons stay in their ground state, so an ion's neutralisation energy and any heating of the electrons are left out. Along the part of its path that lies no more than 1 Å outside the slab, Lindhard and Scharff's formula puts the projectile's loss to them at 0.6 eV (1% of its energy), which is only a rough guide for so slow an atom, and ignores the slab's gap, which should lessen it. The usual cells' sizes and frictions were tested with the learned potential NEP89 and a ZBL repulsion, on 780 impacts of Ar at 25 to 75 eV on 13 surfaces, against cells of about 800 to 1,500 atoms, which for the amorphous ones were wider but no deeper. The projectile's fate was the same in 97%, and the energy that it kept differed by a mean 0.4% of the impact's. Where either cell lost an atom off its top, both lost as many in about 70%. The counts of broken bonds differed by 28% of their mean. This sort of impact hasn't been checked against measurements.", "depths": "Depths count down from the host's top, which is the highest atom of its own elements in the slab at rest, outside any loose molecule, and are negative above that. Bonds are judged by distance.", "first_atoms_near_the_line_of_flight_in_r²SCAN": [{"atom": "O", "depth_Å": 0.0, "off_the_line_by_Å": 1.28, "bonded_to": "1 Si and 1 H", "its_shortest_bond_Å": 0.97, "Bader_charge_e": -1.51}, {"atom": "H", "depth_Å": -0.15, "off_the_line_by_Å": 1.96, "bonded_to": "1 O", "its_shortest_bond_Å": 0.97, "Bader_charge_e": 0.72}, {"atom": "Si", "depth_Å": 0.97, "off_the_line_by_Å": 0.1, "bonded_to": "4 O", "its_shortest_bond_Å": 1.62, "Bader_charge_e": 3.21}, {"atom": "O", "depth_Å": 0.55, "off_the_line_by_Å": 1.53, "bonded_to": "2 Si", "its_shortest_bond_Å": 1.66, "Bader_charge_e": -1.6}], "outcome_in_r²SCAN": "The Ar is reflected, and keeps 3.46 eV (6.9% of its energy). Nothing else leaves within 370 fs. Once relaxed, atoms of the slab that have moved by over 1 Å: 2 Si, 7 O and 3 H (the deepest began 3.4 Å beneath the host's top), of which 1 took a like atom's place. The furthest move is 5.16 Å. Bonds between its remaining atoms that are broken: 3 Si–O and 1 O–H. New ones: 3 Si–O and 1 O–H (0.97 to 1.83 Å).", "the_trajectory_in_r²SCAN": {"fs": 370, "steps": 268, "the_projectile's_greatest_depth_Å": -0.09, "its_closest_approaches_Å": {"H": 2.19, "O": 1.71, "Si": 1.39}, "what_came_clear": [{"what": "Ar", "through": "the top", "clear_after_fs": 87, "kinetic_energy_far_away_eV": 3.46, "degrees_from_the_normal": 41, "turned_by_degrees": 139, "cost_of_the_rest_of_its_way_when_taken_out_eV": 0.03}], "greatest_kinetic_energy_of_one_of_the_slab's_atoms_eV": {"O": {"in_the_trajectory": 13.67, "from_a_head-on_collision_of_two_free_atoms": 40.84}, "Si": {"in_the_trajectory": 13.65, "from_a_head-on_collision_of_two_free_atoms": 48.48}, "H": {"in_the_trajectory": 0.85, "from_a_head-on_collision_of_two_free_atoms": 4.8}}, "where_the_energy_is_at_the_end_eV": {"the_motion_of_all_that_left": 3.46, "the_motion_of_all_that_stayed": 10.13, "potential_energy": 17.74, "taken_up_by_friction": 19.48, "lost_by_the_total's_error": -0.81}, "some_steps": {"columns": ["fs", "the projectile's depth, Å", "its kinetic energy, eV", "its nearest atom, Å", "the slab's kinetic energy, eV", "the potential energy, eV"], "rows": [[0.8, -3.07, 50.01, "O 3.33", 0.0, -0.02], [5.0, -2.42, 49.85, "O 2.74", 0.0, 0.13], [9.2, -1.78, 48.51, "O 2.20", 0.03, 1.43], [13.6, -1.13, 42.39, "O 1.79", 0.73, 6.82], [18.4, -0.5, 26.17, "Si 1.52", 6.3, 17.4], [20.9, -0.27, 12.27, "Si 1.39", 13.75, 24.08], [32.6, -0.12, 1.94, "O 2.01", 31.64, 16.34], [49.2, -0.52, 3.3, "O 2.51", 23.82, 22.81], [64.8, -1.0, 3.47, "O 3.08", 21.66, 24.69], [79.8, -1.46, 3.49, "O 3.43", 17.28, 28.94], [121.1, null, null, null, 13.11, 31.27], [365.2, null, null, null, 10.3, 17.81]]}}, "the_hardest_collision": {"about": "The step with the greatest force on the projectile, before anything had left. Its potential energy counts from the slab at rest and the projectile far away, and is a single point in each method on r²SCAN's structures.", "fs": 20.9, "depth_Å": -0.27, "nearest_atom": "Si", "distance_Å": 1.39, "r²SCAN_force_eV_per_Å": 76.0, "the_projectile's_kinetic_energy_eV": 12.27, "potential_energy_eV": {"r²SCAN": 24.08, "r²SCAN+rVV10": 23.96, "PBEsol": 23.24, "RPBE": 24.65}, "the_methods'_spread": "1.41 eV, which is 3% of the impact's energy"}, "afterwards": {"about": "The slab was relaxed in r²SCAN to forces of 0.07 eV/Å, which can leave a few tenths of an eV of strain. The lasting energy is that of this slab, and of each atom or group that was taken out, relaxed and at rest, over the untouched slab's and the free projectile's. The other methods' are single points on r²SCAN's structures.", "lasting_energy_eV (negative is downhill)": {"r²SCAN": 4.9, "r²SCAN+rVV10": 4.8, "PBEsol": 4.7, "RPBE": 5.06}, "methods_on_its_sign": "they agree", "starting_places_with_no_like_atom_within_1_Å": "2 Si, 6 O and 3 H", "the_furthest_moves_of_over_1_Å": ["H from 0.15 -1.95 0.15 to -0.07 -0.46 -4.78", "O from 0.62 -1.12 0.00 to 1.26 -1.86 -3.00", "Si from -0.09 -0.03 -0.97 to -0.34 -2.07 -3.28", "O from 0.22 -0.27 -2.58 to -0.70 -1.17 -4.59", "O from -1.71 -0.21 -0.81 to -1.35 -1.80 -2.04", "O from -4.28 0.32 -0.36 to -2.53 0.08 -0.60", "H from -4.22 1.28 -0.50 to -3.06 0.20 0.20", "H from 7.83 1.28 -0.50 to 7.61 0.32 0.46", "O from 2.29 -1.66 -3.39 to 3.56 -1.42 -3.28", "Si from 1.68 -0.12 -3.28 to 2.92 0.09 -3.25"]}, "starting_structure": {"about": "36 atoms at and beneath the first contact, relaxed in r²SCAN. All places are in Cartesian Å, with x and y from the aim, and z from the host's top. The line of flight crosses x = y = 0 at z = -0.97.", "cell": [[11.864, 12.041, 0.0], [-12.232, 12.041, 0.0], [0.0, 0.0, 24.0]], "r²SCAN_gap_on_these_k-points_eV": 5.86, "atoms": ["H 0.15 -1.95 0.15", "O 0.62 -1.12 0.00", "O -4.28 0.32 -0.36", "H -4.22 1.28 -0.50", "O 0.68 1.37 -0.55", "O -3.68 -2.16 -0.64", "O -2.69 -4.56 -0.69", "O -1.71 -0.21 -0.81", "Si -0.09 -0.03 -0.97", "O 3.04 3.17 -1.00", "Si -3.26 -0.65 -1.16", "Si -3.99 -3.67 -1.21", "Si 1.74 2.24 -1.49", "O -1.26 5.05 -1.60", "Si 4.15 4.06 -1.87", "O 0.74 3.30 -2.20", "O 2.42 1.05 -2.39", "O 0.22 -0.27 -2.58", "O -1.36 -4.80 -2.70", "Si -0.22 4.47 -2.77", "O -3.43 -0.49 -2.79", "O -4.22 -3.36 -2.79", "Si 1.68 -0.12 -3.28", "O 2.29 -1.66 -3.39", "O 2.58 -4.38 -3.60", "Si -3.84 0.62 -3.90", "O -1.13 3.86 -3.97", "O -2.63 1.71 -3.98", "Si -1.08 -4.12 -4.14", "O 0.27 -3.23 -4.16", "Si 1.88 -3.02 -4.22", "O 4.42 0.78 -4.38", "Si -2.53 3.24 -4.48", "O -2.35 -3.16 -4.55", "O 1.80 0.52 -4.79", "Si 3.24 0.75 -5.52"]}, "run_times": ["r²SCAN relaxation in VASP, 2 runs (190 atoms): 3,736 to 6,048 s each on 32 vCPUs (Intel Xeon).", "single points of a free atom or molecule in VASP, in several spin states (r²SCAN) (1 atoms): 32 s on 16 vCPUs (AMD EPYC).", "a leg of a r²SCAN trajectory in VASP, 9 runs (191 atoms): 7,189 to 14,413 s each on 32 vCPUs (AMD EPYC, Intel Xeon).", "r²SCAN relaxation in VASP, after an impact, 3 runs (190 atoms): 1,181 to 8,004 s each on 32 vCPUs (AMD EPYC).", "single points in VASP (r²SCAN, r²SCAN+rVV10, PBEsol, RPBE), 3 runs (190 to 191 atoms): 495 to 674 s each on 32 vCPUs (AMD EPYC).", "single points of a free atom or molecule in VASP, in several spin states (r²SCAN, r²SCAN+rVV10, PBEsol, RPBE) (1 atoms): 54 s on 16 vCPUs (AMD EPYC).", "r²SCAN single point in VASP, with Bader's charges by critic2 (190 atoms): 335 s on 32 vCPUs (AMD EPYC)."]}